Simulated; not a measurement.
{"formula": "Gd4OsBr4", "space_group": "C2/c", "property": "Bader charges", "method": {"name": "r²SCAN+rVV10, with Bader's analysis of the density", "program": "our DFT code", "known_error": "In our tests on over 100 crystals, our DFT code's and VASP's mean charges of an element differed by 0.01 e in the median, and by about 0.3 e at most, in perchlorates, where our DFT code's match a calculation with all the electrons."}, "notes": ["A Bader charge is not an oxidation state: in a salt it's usually smaller, and in an alloy it also counts how the atoms share the space.", "Our own script averages the atoms' charges, and gives any maximum of the density on a bond between two like atoms of a non-metal or metalloid to those atoms.", "The values leave out spin–orbit coupling.", "The remaining notes are on the crystal's structure and ground state.", "r²SCAN+rVV10 can choose the wrong magnetic order, or give one to a crystal that really has none."], "caution": "The crystal's structure or ground state is in some doubt; see the notes after the results.", "values": {"mean_charges_e": {"Gd": 1.47, "Os": -2.76, "Br": -0.78}, "mean_basin_volumes_Å3": {"Gd": 19.8, "Os": 33.3, "Br": 35.0}}, "structure": {"cell": {"a": 12.713, "b": 12.593, "c": 6.531, "beta": 91}, "sites": [["Gd", "8f", 0.0779, 0.1757, 0.4917], ["Gd", "8f", 0.1741, 0.078, 0.008], ["Os", "4e", 0, 0.9962, 0.25], ["Br", "8f", 0.1153, 0.3033, 0.0801], ["Br", "8f", 0.1965, 0.3893, 0.5828]], "relaxed_in": "r²SCAN+rVV10", "starting_structure": "a guess, made by putting other elements into another crystal's structure, and relaxing or resizing it with learned potentials"}, "ground_state": {"method": "r²SCAN+rVV10", "program": "our DFT code", "energy_above_hull_meV_per_atom": 0, "magnetic_order": "antiferromagnetic"}, "notes_on_the_results": {"notes": ["The basins leave out 3% of the cell, where the density is under 0.001 electrons per bohr³.", "The remaining notes are on the crystal's structure and ground state.", "In r²SCAN+rVV10, a gap as narrow as this crystal's is often half the real one, or less."]}, "run_times": {"this_property": ["Our DFT code, r²SCAN+rVV10 single point with Bader charges (18 atoms, 72 k-points, spin-polarised): 3.1 min on 16 vCPUs (Intel Xeon)."]}}